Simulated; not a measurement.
{"formula": "Zr2CuC", "space_group": "Cmcm", "property": "Bader charges", "method": {"name": "r²SCAN, with Bader's analysis of the density", "program": "our DFT code", "known_error": "In our tests on over 100 crystals, our DFT code's and VASP's mean charges of an element differed by 0.01 e in the median, and by about 0.3 e at most, in perchlorates, where our DFT code's match a calculation with all the electrons."}, "notes": ["A Bader charge is not an oxidation state: in a salt it's usually smaller, and in an alloy it also counts how the atoms share the space.", "Our own script averages the atoms' charges, and gives any maximum of the density on a bond between two like atoms of a non-metal or metalloid to those atoms.", "Electrons between the atoms, as in an electride, count as an atom's unless the density has a maximum there."], "structure": {"cell": {"a": 3.285, "b": 16.469, "c": 4.607}, "sites": [["Zr", "4c", 0, 0.0956, 0.25], ["Zr", "4c", 0, 0.2918, 0.25], ["Cu", "4c", 0, 0.4602, 0.25], ["C", "4c", 0, 0.6936, 0.25]], "relaxed_in": "r²SCAN", "starting_structure": "a guess, made by putting other elements into a known structure and scaling its cell"}, "values": {"mean_charges_e": {"Zr": 1.62, "Cu": -1.06, "C": -2.17}, "mean_basin_volumes_Å3": {"Zr": 14.2, "Cu": 19.5, "C": 14.4}}, "ground_state": {"method": "r²SCAN", "program": "our DFT code", "energy_above_hull_meV_per_atom": 46, "magnetic_order": "none"}, "run_times": {"this_property": ["Our DFT code, r²SCAN single point with Bader charges (8 atoms, 720 k-points): 28 s on 4 vCPUs (AMD EPYC)."]}}